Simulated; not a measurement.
{"formula": "Ba5Pb3Cl", "space_group": "C2/m", "property": "Bader charges", "method": {"name": "r²SCAN, with Bader's analysis of the density", "program": "our DFT code", "known_error": "In our tests on over 100 crystals, our DFT code's and VASP's mean charges of an element differed by 0.01 e in the median, and by about 0.3 e at most, in perchlorates, where our DFT code's match a calculation with all the electrons."}, "notes": ["Sites are numbered by element in the order of the structure's list, and are given only where an element's atoms differ by 0.05 e or more.", "A Bader charge is not an oxidation state: in a salt it's usually smaller, and in an alloy it also counts how the atoms share the space.", "Our own script averages the atoms' charges, and gives any maximum of the density on a bond between two like atoms of a non-metal or metalloid to those atoms.", "Electrons between the atoms, as in an electride, count as an atom's unless the density has a maximum there.", "The values leave out spin–orbit coupling."], "values": {"mean_charges_e": {"Ba": 1.19, "Pb": -1.69, "Cl": -0.9}, "charges_of_unlike_sites_e": {"Ba1": 1.12, "Ba2": 1.11, "Ba3": 1.24, "Ba4": 1.25}, "mean_basin_volumes_Å3": {"Ba": 32.7, "Pb": 56.8, "Cl": 31.9}}, "structure": {"cell": {"a": 10.62, "b": 18.056, "c": 7.646, "beta": 93.33}, "sites": [["Ba", "4g", 0, 0.3191, 0], ["Ba", "4h", 0, 0.3503, 0.5], ["Ba", "4i", 0.2529, 0, 0.2436], ["Ba", "8j", 0.1292, 0.1276, 0.7391], ["Pb", "4i", 0.4059, 0, 0.8224], ["Pb", "8j", 0.2016, 0.2036, 0.3118], ["Cl", "2a", 0, 0, 0], ["Cl", "2c", 0, 0, 0.5]], "relaxed_in": "r²SCAN", "starting_structure": "a guess, made by putting other elements into another crystal's structure, and relaxing or resizing it with learned potentials"}, "ground_state": {"method": "r²SCAN", "program": "our DFT code", "energy_above_hull_meV_per_atom": 8, "magnetic_order": "none"}, "notes_on_the_results": {"notes": ["The remaining notes are on the crystal's structure and ground state.", "Spin–orbit coupling takes the ground state's density of states at the Fermi level from 0.11 to 0.14 per eV per atom."]}, "run_times": {"this_property": ["Our DFT code, r²SCAN single point with Bader charges (18 atoms, 120 k-points): 38 s on 16 vCPUs (Intel Xeon)."]}}